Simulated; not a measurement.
{"formula": "Hf4MnPd15", "space_group": "P4/mmm", "property": "Bader charges", "method": {"name": "r²SCAN, with Bader's analysis of the density", "program": "our DFT code", "known_error": "In our tests on over 100 crystals, our DFT code's and VASP's mean charges of an element differed by 0.01 e in the median, and by about 0.3 e at most, in perchlorates, where our DFT code's match a calculation with all the electrons."}, "notes": ["Sites are numbered by element in the order of the structure's list, and are given only where an element's atoms differ by 0.05 e or more.", "A Bader charge is not an oxidation state: in a salt it's usually smaller, and in an alloy it also counts how the atoms share the space.", "Our own script averages the atoms' charges, and gives any maximum of the density on a bond between two like atoms of a non-metal or metalloid to those atoms.", "Electrons between the atoms, as in an electride, count as an atom's unless the density has a maximum there.", "The values leave out spin–orbit coupling.", "The remaining notes are on the crystal's structure and ground state.", "r²SCAN can give a metal moments that are too large, or that the real one lacks, and can choose the wrong order."], "caution": "The crystal's structure or ground state is in some doubt; see the notes after the results.", "structure": {"cell": {"a": 3.971, "c": 19.811}, "sites": [["Hf", "2g", 0, 0, 0.1942], ["Hf", "2g", 0, 0, 0.3985], ["Mn", "1a", 0, 0, 0], ["Pd", "1c", 0.5, 0.5, 0], ["Pd", "2e", 0, 0.5, 0.5], ["Pd", "2h", 0.5, 0.5, 0.2], ["Pd", "2h", 0.5, 0.5, 0.4], ["Pd", "4i", 0, 0.5, 0.0995], ["Pd", "4i", 0, 0.5, 0.2997]], "relaxed_in": "r²SCAN", "starting_structure": "a guess, made by putting other elements into another crystal's structure, and relaxing or resizing it with learned potentials"}, "values": {"mean_charges_e": {"Hf": 1.84, "Mn": 0.93, "Pd": -0.55}, "charges_of_unlike_sites_e": {"Pd1": -0.38, "Pd2": -0.6, "Pd3": -0.58, "Pd4": -0.6, "Pd5": -0.5, "Pd6": -0.59}, "mean_basin_volumes_Å3": {"Hf": 12.4, "Mn": 11.4, "Pd": 16.8}}, "ground_state": {"method": "r²SCAN", "program": "our DFT code", "energy_above_hull_meV_per_atom": 0, "magnetic_order": "ferromagnetic", "kind_of_order_is_decided_in_this_method": false}, "notes_on_the_results": {"notes": ["The remaining notes are on the crystal's structure and ground state.", "The magnetic order is undecided, since the lowest states are too close to rank with confidence."]}, "run_times": {"this_property": ["Our DFT code, r²SCAN single point with Bader charges (20 atoms, 676 k-points, spin-polarised): 4.8 min on 16 vCPUs (Intel Xeon)."]}}